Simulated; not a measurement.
{"formula": "Y5In2As", "space_group": "I4/mcm", "property": "Bader charges", "method": {"name": "r²SCAN, with Bader's analysis of the density", "program": "our DFT code", "known_error": "In our tests on over 100 crystals, our DFT code's and VASP's mean charges of an element differed by 0.01 e in the median, and by about 0.3 e at most, in perchlorates, where our DFT code's match a calculation with all the electrons."}, "notes": ["Sites are numbered by element in the order of the structure's list, and are given only where an element's atoms differ by 0.05 e or more.", "A Bader charge is not an oxidation state: in a salt it's usually smaller, and in an alloy it also counts how the atoms share the space.", "Our own script averages the atoms' charges, and gives any maximum of the density on a bond between two like atoms of a non-metal or metalloid to those atoms.", "Electrons between the atoms, as in an electride, count as an atom's unless the density has a maximum there."], "values": {"mean_charges_e": {"Y": 1.31, "In": -2.13, "As": -2.02}, "charges_of_unlike_sites_e": {"Y1": 1.51, "Y2": 1.25}, "mean_basin_volumes_Å3": {"Y": 20.0, "In": 38.3, "As": 38.7}, "electrons_outside_the_atoms_per_formula_unit": 0.25}, "structure": {"cell": {"a": 8.351, "c": 12.48}, "sites": [["Y", "4c", 0, 0, 0], ["Y", "16l", 0.1566, 0.6566, 0.1519], ["In", "8h", 0.3574, 0.8574, 0], ["As", "4a", 0, 0, 0.25]], "relaxed_in": "r²SCAN", "starting_structure": "a guess, made by putting other elements into a known structure and scaling its cell"}, "ground_state": {"method": "r²SCAN", "program": "our DFT code", "energy_above_hull_meV_per_atom": 156, "magnetic_order": "none"}, "notes_on_the_results": {"notes": ["The density has maxima away from the nuclei, whose 0.25 electrons per formula unit belong to no atom."]}, "run_times": {"this_property": ["Our DFT code, r²SCAN single point with Bader charges (16 atoms, 200 k-points): 52 s on 4 vCPUs (Intel Xeon)."]}}